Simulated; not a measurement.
{"formula": "Ba3Sc2Ge4O14", "space_group": "C2", "property": "surface energy and band edges", "of": {"face": "(1 0 0)", "termination": "O, with Ba at 0.94 Å beneath it as cut"}, "method": {"name": "r²SCAN on a slab", "program": "dft"}, "notes": ["The cut isn't flat, but goes round some atoms.", "The cut breaks 13.2 Ba–O (2.71 to 2.96 Å) and 4.4 Ge–O (1.81 Å) bonds per nm², for the two new faces together.", "The slab is bare and stoichiometric. A learned potential (PET-OMat) chose its cut and starting positions, from which r²SCAN relaxed it, with its middle held.", "The remaining notes are on the crystal's structure and ground state.", "The gap in r²SCAN is typically 20 to 30% too narrow, by our tests."], "caution": "Some of these results are doubtful; see the notes after them.", "structure": {"cell": {"a": 15.1, "b": 8.331, "c": 5.438, "beta": 91.66}, "sites": [["Ba", "2a", 0, 0, 0], ["Ba", "4c", 0.209, 0.6665, 0.9862], ["Sc", "2a", 0, 0.4537, 0], ["Sc", "2b", 0, 0.6641, 0.5], ["Ge", "4c", 0.1258, 0.3338, 0.4705], ["Ge", "4c", 0.1683, 0.9588, 0.5112], ["O", "4c", 0.0612, 0.2683, 0.224], ["O", "4c", 0.0673, 0.6162, 0.199], ["O", "4c", 0.0881, 0.8417, 0.6478], ["O", "4c", 0.0917, 0.4733, 0.687], ["O", "4c", 0.1575, 0.156, 0.6421], ["O", "4c", 0.1746, 0.9543, 0.1981], ["O", "4c", 0.2288, 0.3985, 0.3406]], "relaxed_in": "r²SCAN", "starting_structure": "a guess, made by putting other elements into another crystal's structure, and relaxing or resizing it with learned potentials", "slab": {"atoms": 69, "thickness_A": 22.6, "surface_cell": {"a": 5.44, "b": 8.33, "gamma": 90.0}}}, "values": {"surface_energy_J_per_m2": null, "ionisation_energy_eV": null, "electron_affinity_eV": null}, "ground_state": {"method": "r²SCAN", "program": "dft", "energy_above_hull_meV_per_atom": 1, "magnetic_order": "none"}, "notes_on_the_results": {"notes": ["More than 3.5 Å below the face, neighbouring atoms move 0.8 Å against each other as the slab relaxes, so it may no longer be a piece of this crystal. So its figures are unreliable, and none is given as a value."], "on_the_method": {"known_error": "None applies, since it gives no value."}}, "run_times": {"this_property": ["The learned potential PET-OMat, first guess at the structure, which DFT may not use (23 atoms): 9 s on 4 vCPUs (Intel Xeon).", "The learned potential PET-OMat, screening and relaxations of candidate slabs, 5 runs (at most 128 atoms): from 1.9 min (1 face) to 14 min (14 faces) on 16 vCPUs (AMD EPYC), summing to 27 min.", "r²SCAN single point, 15 runs: from 11 s (69 atoms, 4 k-points, cell with vacuum) to 12 min (69 atoms, 49 k-points, cell with vacuum) on 16 vCPUs, summing to 43 min.", "r²SCAN single point, 5 runs (23 atoms): from 29 s (45 k-points) to 40 s (48 k-points) on 4 vCPUs (Intel Xeon), summing to 2.9 min.", "r²SCAN relaxation in a fixed cell, 4 runs (cell with vacuum): from 29 s (46 atoms, 6 k-points, 6 steps) to 3.2 min (69 atoms, 6 k-points, 11 steps) on 16 vCPUs, summing to 6.0 min.", "r²SCAN single point with band energies, 2 runs (cell with vacuum): 58 s (69 atoms, 12 k-points, bands at 22 k-points) and 2.0 min (115 atoms, 9 k-points, bands at 17 k-points) on 16 vCPUs (AMD EPYC).", "r²SCAN single point with band energies, 2 runs (23 atoms, bands at 1 k-point): 18 s (18 k-points) and 25 s (30 k-points) on 4 vCPUs (Intel Xeon).", "HSE06 single point with band energies (23 atoms, 18 k-points, bands at 1 k-point): 24 s on 16 vCPUs (Intel Xeon).", "HSE06 single point (69 atoms, 4 k-points, cell with vacuum): 83 s on 16 vCPUs (AMD EPYC).", "Together these used 22 vCPU-hours.", "These runs were for 5 cuts of its faces together."]}}